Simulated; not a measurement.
{"property": "local vibrational modes of a defect", "host": "zinc-blende GaAs", "formula": "GaAs", "defect": "B on a site of Ga paired with Cu on a site of Ga", "symbol": "B_Ga–Cu_Ga", "charge": "-1", "space_group_of_the_host": "F-43m", "series": ["Local modes of B on a site of Ga paired with another defect, in zinc-blende GaAs", "Local modes of B_Ga–Cu_Ga in zinc-blende GaAs, by charge", "Local modes of B_Ga–Cu_Ga(-1) across hosts"], "method": "Every value is calculated by DFT, and not measured, in the plane-wave PAW program VASP 6.6.1, and is in the meta-GGA r²SCAN unless it's under another method's name. The cell has 64 sites, on the lattice of r²SCAN in our DFT code, with a shifted 2×2×2 k-mesh, a cutoff of 500 eV and the PAW files As_GW, B_GW, Cu_GW and Ga_d_GW. Its charge has a uniform background, and its forces no correction for that. Each run began with a rough one in PBEsol, from neutral atoms, whose mismatch in charge can set off a BRMIX warning there. The form and spin that it starts from were the lowest at this charge in HSE06, in a search of many sites, shapes and spins in our DFT code, on an earlier build, in which this charge is stable for some Fermi levels. That leaves out states whose carrier spreads into the host's bands. Such a search misses a lower form in about 4% of cases. r²SCAN relaxed that start, and moved the light atom (B#1) by ±0.02 Å along three axes. The other force constants began as the perfect supercell's in r²SCAN, with guessed springs for new bonds. Those that a local mode needs were then calculated, by further moves along it, until at least 95% of it lay along calculated moves. That analysis is by our own code. To compare methods, r²SCAN, the screened hybrid HSE06 and the GGAs PBEsol and RPBE were each set to relax the defect in a cell of 64 sites with one k-point, and to move it there along the highest of those modes, up to three (only the highest of a degenerate set), allowing for a small change in their shape. All keep that one lattice. Each method's own would change its values. There is no dispersion term, spin–orbit coupling, temperature or zero-point expansion of the lattice.", "lab_check": "For modes of heavier atoms, r²SCAN passed a check against 45 measured lines in semiconductors, with none in an oxide. It found no mode for one. Its harmonic values of the rest were 2.0% off on average and 9% at worst, and its changes between defects in one host were 8% off, with the right sign in 269 of the 270 that were over 3%. HSE06 was about 2% off, and PBEsol and RPBE 3 to 4% too low. Over both H and heavier atoms, 45 isotope shifts were 4.6% off. Most of the measured lines were read in abstracts, reviews and tables, and no mode in a gap of the host's bands was among them.", "known_error": "No larger cell was tried in this host. In silicon, a cell of this size with this k-mesh mostly gave wavenumbers up to 3% lower than one of 216 sites, and another structure for H beside Pt or Ag. Harder PAW files at 950 eV changed 115 defects' modes by 0.5% on average and 7% at most. Moving every atom changed three defects' by at most 0.2%. A mode near a band's edge can count as local in one cell and not in another, and one can be missed if it's weakly localised, above all in a gap, or if it lies mostly on a displaced neighbour. Under 1,000 cm⁻¹ HSE06's values, which come from its forces, are now and then rough. ", "definitions": "A local mode here lies outside the perfect crystal's phonon bands (over 1% above their top, or in a gap and 2.5% clear of them), and has at least 30% of its kinetic energy on the light atoms and their neighbours. The defect's other atoms may have modes of their own, which are given apart, and only where they were calculated and lie over 2% above the bands. The point group is that of the atoms within about 3 Å of the defect, to 0.05 Å. Modes that it makes degenerate are given as one, at their mean, since the cell's shape and its k-points can split them, and can lower the point group too. Wavenumbers are harmonic unless they're called anharmonic, and are for each element's commonest isotope. Whether a mode shows in infrared absorption or Raman scattering isn't calculated. A light atom's force constants and own wavenumbers are with every other atom held, along its three principal axes, and aren't lines of a spectrum. Its quartiles are those of the wavenumbers among which its kinetic energy along that axis is shared once all atoms move. Inside the host's bands these are rough, since they rest mostly on the perfect crystal's force constants, and are no sharp lines. A small v is a vacancy.", "notes": ["In r²SCAN an empty level lies only 0.07 eV above a filled one of the same spin, which can soften its modes too much."], "structure_in_r²SCAN": {"shape": "One B lies on a 4-fold site of Ga, with 4 As at 2.15 to 2.19 Å. One Cu lies on a 4-fold site of Ga, with 4 As at 2.38 to 2.40 Å. Those two atoms are 3.93 Å apart.", "point_group": "Cs", "atoms_Å": {"B#1": "0.000 0.000 0.000", "As#2": "1.284 -1.149 -1.280", "As#3": "-1.259 -1.243 1.259", "As#4": "1.261 1.276 1.253", "As#5": "-1.253 1.276 -1.262", "Cu#6": "2.777 -0.020 -2.785"}, "largest_force_left_eV/Å": 0.01}, "electrons_in_r²SCAN": {"net_spin_μB": 1, "moments_in_the_atoms'_spheres_μB": {"As#2": 0.06, "Cu#6": 0.19}, "least_gap_within_one_spin_at_the_k_point_eV": 0.07, "energies_of_other_net_spins_above_it_unrelaxed_with_64_sites_and_one_k_point_eV": {"3 μB": 1.45}}, "top_of_the_host's_phonon_bands_in_r²SCAN": "285 cm⁻¹, from the force constants of a perfect cell of 216 sites. Those lack the long-range field of the longest longitudinal optical waves, which may lie higher, or in a gap. Without that field a gap among the optical bands can also close, and a mode in it then isn't listed.", "local_modes": [{"r²SCAN_wavenumber_cm⁻¹": 516, "degeneracy": 1, "lies": "81% above the host's phonon bands", "shares_of_its_kinetic_energy": {"B#1": 0.94, "As#2": 0.04}, "moves_for_a_longest_of_1": {"B#1": "-0.68 0.29 0.68", "As#2": "0.05 -0.03 -0.05"}, "changes_of_bonds_with_those_moves": {"B#1–As#2": 1.04, "B#1–As#3": -0.66, "B#1–As#4": -0.18, "B#1–As#5": -0.17}, "direction_of_B#1's_move": "17° from a ⟨110⟩ direction", "isotopes_in_r²SCAN": [{"change": "¹⁰B in place of ¹¹B at B#1", "wavenumber_cm⁻¹": 539, "shift_cm⁻¹": 23.5}], "by_method_with_64_sites_and_one_k_point_cm⁻¹": {"r²SCAN": 526, "HSE06": 557, "PBEsol": 536, "RPBE": 549}, "methods'_range_as_%_of_their_mean": 5.7}, {"r²SCAN_wavenumber_cm⁻¹": 480, "degeneracy": 1, "lies": "68% above the host's phonon bands", "shares_of_its_kinetic_energy": {"B#1": 0.94, "As#3": 0.03}, "moves_for_a_longest_of_1": {"B#1": "0.23 0.96 -0.18", "As#3": "-0.03 -0.05 0.03"}, "changes_of_bonds_with_those_moves": {"B#1–As#2": 0.29, "B#1–As#3": 0.85, "B#1–As#4": -0.63, "B#1–As#5": -0.57}, "direction_of_B#1's_move": "17° from a ⟨100⟩ direction", "isotopes_in_r²SCAN": [{"change": "¹⁰B in place of ¹¹B at B#1", "wavenumber_cm⁻¹": 501, "shift_cm⁻¹": 21.9}], "by_method_with_64_sites_and_one_k_point_cm⁻¹": {"r²SCAN": 488, "HSE06": 511, "PBEsol": 490, "RPBE": 507}, "methods'_range_as_%_of_their_mean": 4.6}, {"r²SCAN_wavenumber_cm⁻¹": 473, "degeneracy": 1, "lies": "66% above the host's phonon bands", "shares_of_its_kinetic_energy": {"B#1": 0.94, "As#5": 0.02, "As#4": 0.02}, "moves_for_a_longest_of_1": {"B#1": "0.70 -0.03 0.71", "As#4": "-0.04 -0.02 -0.04", "As#5": "-0.04 0.02 -0.04"}, "changes_of_bonds_with_those_moves": {"B#1–As#4": -0.85, "B#1–As#5": 0.89}, "direction_of_B#1's_move": "2° from a ⟨110⟩ direction", "isotopes_in_r²SCAN": [{"change": "¹⁰B in place of ¹¹B at B#1", "wavenumber_cm⁻¹": 495, "shift_cm⁻¹": 21.6}], "by_method_with_64_sites_and_one_k_point_cm⁻¹": {"r²SCAN": 463, "HSE06": 484, "PBEsol": 467, "RPBE": 484}, "methods'_range_as_%_of_their_mean": 4.6}], "light_atoms_in_r²SCAN": [{"atom": "B#1", "neighbours_Å": {"As#2": 2.147, "As#3": 2.171, "As#4": 2.188, "As#5": 2.189}, "principal_axes": [{"axis": "-0.67 0.30 0.68", "force_constant_eV/Å²": 10.2, "own_wavenumber_cm⁻¹": 501, "quartiles_cm⁻¹": [520, 520, 520]}, {"axis": "-0.24 -0.95 0.18", "force_constant_eV/Å²": 8.78, "own_wavenumber_cm⁻¹": 466, "quartiles_cm⁻¹": [480, 480, 480]}, {"axis": "0.70 -0.04 0.71", "force_constant_eV/Å²": 8.56, "own_wavenumber_cm⁻¹": 460, "quartiles_cm⁻¹": [470, 470, 470]}]}], "bonds_by_method_with_64_sites_and_one_k_point_Å": {"mean from B#1 to As#2, As#3, As#4 and As#5": {"r²SCAN": 2.174, "HSE06": 2.162, "PBEsol": 2.164, "RPBE": 2.157}}, "host_crystal": {"primitive_cell_Å": ["2.8340 -2.8341 0.0000", "-2.8340 0.0000 -2.8340", "2.8340 2.8341 0.0000"], "supercell_matrices": {"64 sites": [[2, 4, 2], [2, 0, 2], [2, 0, -2]]}}, "run_times": ["r²SCAN relaxation, force constants and local modes, in VASP, in the small cell, on a 2×2×2 k-mesh (64 atoms): 5,283 s on 32 vCPUs (Intel Xeon).", "r²SCAN relaxation and displacements, in VASP, in the small cell (64 atoms): 1,615 s on 32 vCPUs (Intel Xeon).", "HSE06 relaxation and displacements, in VASP, in the small cell (64 atoms): 5,384 s on 32 vCPUs (AMD EPYC).", "PBEsol relaxation and displacements, in VASP, in the small cell (64 atoms): 619 s on 32 vCPUs (AMD EPYC).", "RPBE relaxation and displacements, in VASP, in the small cell (64 atoms): 595 s on 32 vCPUs (AMD EPYC).", "r²SCAN single point at another spin, in VASP, in the small cell (64 atoms): 151 s on 32 vCPUs (AMD EPYC)."]}